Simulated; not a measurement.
{"material": "Fd-3m LaNi₂(111) on P-3m1 TiS₂(0001)", "family": "metals on semiconductors and insulators", "design": {"substrate": "TiS2", "film": "LaNi2", "fit": 1}, "method": "One abrupt interface between two stoichiometric slabs in vacuum, at 0 K, with the film strained to the substrate. Indices are on the axes of each space group's standard setting. Each crystal was relaxed beforehand in r²SCAN+rVV10 in VASP. The learned potential PET-MAD ranked its faces and endings, and with D3 chose the arrangement, and but for magnetic metals and some other magnets set the film's thinning and inner displacements and each slab's far face, which DFT holds as they are. r²SCAN+rVV10 in our DFT code (PAW, 480 eV, dipole correction) relaxed up to 6 Å on each side of the interface, and the same atoms of each slab alone, for up to three pairs of endings. The values are those of the pair with the highest work of separation less the cost of its two cuts, which is the potential's less what the bare slabs gain in DFT. Band edges are those of the unstrained bulk crystals in HSE06, plus any spin–orbit shift from r²SCAN in VASP, lined up by the atoms' potentials in each slab's middle, and followed to the interface along any field there.", "check_against_measurements": {"summary": "The barriers were compared with published measurements on 249 pairs, whatever face was measured and with a pair's two barriers related by its measured gap, and were 0.45 eV off for electrons and 0.53 for holes (root mean square), with the largest misses on wide gaps. Their differences between two substrates under one metal beat predicting none, though for electrons only narrowly without the gaps of over 5 eV, but those between two metals on one substrate didn't: they were 0.44 eV off against 0.38, though 70% of those measured at 0.2 eV or more had the right sign. The works were compared with those of 62 pairs, mostly from liquid drops on ceramics or glass and then raised by 28% (the median by which the solid metals' calculated surface energies exceed their liquids' measured surface tensions), and were 0.76 J/m² too high on average, most of all on nitrides, SiC and diamond, and their differences were worse than predicting none (1.04 against 0.54 J/m²). The dipole is unchecked. Where two metals' barriers were calculated to differ by 0.65 eV or more, the measured difference was typically a third of that, so a ranking of metals is the calculation's, and may not hold in real contacts. The 25 electron barriers that were calculated at 0.6 eV or less, with 1.5 eV or more for holes, were 0.5 eV too low on average. About a fifth of the library was added after this comparison: most of its magnets, ordered alloys and semimetals, every crystal of over 24 atoms, and those with Pr, Nd or a noble gas. Eleven electron barriers with those metals, seven of them Cr's, were then 0.77 eV off, or 0.43 without Cr on BN, which was 2.2 eV too low. Three more were stopped unfinished.", "properties": {"electron barrier": {"bar": "missed, with an error in a change of substrate of 0.63 eV, against a bar of 0.40 and 1.31 for predicting no change", "least_change_taken_as_resolved": "0.65 eV"}, "hole barrier": {"bar": "missed, with an error in a change of substrate of 0.80 eV, against a bar of 0.40 and 1.71 for predicting no change", "least_change_taken_as_resolved": "0.8 eV"}}, "failed": {"a barrier's change between two metals on one substrate": "an error of 0.44 eV, against a bar of 0.40 and 0.38 for predicting no change", "work of separation": "an error in a change of 1.04 J/m², against a bar of 0.45 and 0.54 for predicting no change"}}, "known_limit": "Against measurements of liquid metals on crystals with a gap, this method's works of separation did worse than predicting no change. They are those of ideal, clean faces, and can be many times the measured ones, above all on diamond, SiC and nitrides.", "warnings": ["Nothing tests how far the two crystals would react in time, or whether this interface could be grown. Other faces, endings or oxygen contents can give very different values."], "caution": "Some of these results are doubtful; see the notes after them.", "substrate": {"formula": "TiS2", "space_group": "P-3m1", "lattice_lengths_A": [3.412, 3.412, 5.724], "face": "(0001)", "cells_in_the_ending": 1, "outer_planes_before_relaxing": "S, Ti at 1.4 Å, S at 2.8 Å", "on_the_relaxed_bare_face": "each element's outermost atom lies at a depth of 0.0 Å for S and 1.4 Å for Ti", "hse06_gap_eV": 0.61, "r2scan_rvv10_gap_without_spin_orbit_coupling_eV": 0.12, "spin_orbit_coupling_included": false, "bare_ionisation_energy_eV": 6.28, "bare_electron_affinity_eV": 5.67}, "film": {"formula": "LaNi2", "space_group": "Fd-3m", "lattice_lengths_A": [7.277, 7.277, 7.277], "face": "(111)", "cells_in_the_ending": 1, "outer_planes_before_relaxing": "La, Ni₃ at 1.6 Å", "on_the_relaxed_bare_face": "each element's outermost atom lies at a depth of 0.0 Å for La and 1.8 Å for Ni", "note": "The lattice lengths are the unstrained crystal's, and the bare levels the strained film's.", "bare_work_function_eV": 2.73}, "fit": "3 cells of LaNi₂(111) on 7 of TiS₂(0001), with [11-2] along [5-4-10], in 70.6 Å² and 138 atoms; the film is strained by +1.3% and +1.3% in the plane and −1.4% along its normal", "values": {"electron_barrier_eV": 0.23, "hole_barrier_eV": 0.38, "work_of_separation_J_per_m2": 1.79, "shortest_distance_across_A": 2.71, "interface_dipole_eV": -3.17}, "standard_errors": {"electron_barrier_eV": 0.2, "hole_barrier_eV": 0.2, "interface_dipole_eV": 0.2}, "definitions": {"electron_barrier_eV": "The substrate's conduction edge less the Fermi level.", "hole_barrier_eV": "The Fermi level less the substrate's valence edge.", "work_of_separation_J_per_m2": "The energy to part the interface into two relaxed slabs, with the film still strained.", "shortest_distance_across_A": "The shortest distance between an atom of the substrate and one of the film.", "interface_dipole_eV": "How far joining raises the film's levels against the substrate's, from where a common vacuum level puts them.", "standard_errors": "Rough allowances for tied endings, a field in a slab, charge in r²SCAN's bands or a semimetal's gap on the k-mesh. They aren't statistical, and leave out the method's own error."}, "search": ["the learned potential PET-MAD, with D3's dispersion, relaxed 32 placings of 2 pairs of endings, and has a work of separation of 2.11 J/m² for this one", "TiS₂ ends, before relaxing and in one cell of its face, in S, Ti at 1.4 Å, S at 2.8 Å", "LaNi₂ ends, before relaxing and in one cell of its face, in La, Ni₃ at 1.6 Å"], "other_endings": ["in the same DFT with LaNi₂ ending in Ni, La at 0.5 Å, Ni₃ at 2.1 Å, which ranks 0.19 J/m² behind: electron barrier 0.24 eV, hole barrier 0.37 eV, dipole −2.68 eV and work of separation 1.85 J/m², with a bare work function of 3.22 eV for LaNi₂ and Ni–S nearest across (its joined cell's furthest atom, of La, moved 1.59 Å; less sure, for charge in r²SCAN's own bands, a rearranged joined cell and a rearranged bare slab)"], "bonding": "shortest distance across 2.71 Å (La–S, the film's atom first); contacts within 1.17 times their covalent radii and 0.7 Å of both atoms' shortest: La–S 12.8 per nm² at 2.71–3.12 Å", "structure": {"cell_A": [[-1.706, 8.865, 0.0], [-6.824, -5.91, 0.0], [0.0, 0.0, 48.0]], "symbols": "S Ti S S Ti S S Ti S S Ti S S Ti S S Ti S S Ti S S Ti S S Ti S S Ti S S Ti S S Ti S S Ti S S Ti S S Ti S S Ti S S Ti S S Ti S S Ti S S Ti S S Ti S S Ti S S Ti S S Ti S S Ti S S Ti S S Ti S S Ti S Ni La Ni Ni Ni La Ni La Ni Ni Ni La Ni La Ni Ni Ni La Ni La Ni Ni Ni La Ni La Ni Ni Ni La Ni La Ni Ni Ni La Ni La Ni Ni Ni La Ni La Ni Ni Ni La Ni La Ni Ni Ni La", "substrate_atoms": 84, "positions_from_the_learned_potential_A": [[-3.41, -1.98, 7.02], [-5.12, -2.97, 8.43], [-5.12, -0.99, 9.84], [-3.41, -1.97, 12.75], [-5.12, -2.96, 14.15], [-5.12, -0.98, 15.56], [-3.41, -1.97, 18.47], [-5.12, -2.96, 19.88], [-5.12, -0.98, 21.28], [-3.45, -1.97, 24.23], [-5.15, -2.95, 25.64], [-5.17, -0.96, 27.18], [-5.12, 0.98, 7.02], [-6.83, -0.01, 8.43], [-6.83, 1.97, 9.84], [-5.12, 0.98, 12.75], [-6.82, -0.0, 14.15], [-6.82, 1.97, 15.56], [-5.12, 0.98, 18.47], [-6.82, -0.0, 19.88], [-6.82, 1.97, 21.28], [-5.11, 0.97, 24.2], [-6.83, 0.01, 25.58], [-6.85, 1.98, 27.01], [-1.71, 0.98, 7.02], [-3.42, -0.01, 8.43], [-3.41, 1.97, 9.84], [-1.71, 0.98, 12.75], [-3.41, -0.0, 14.15], [-3.41, 1.97, 15.56], [-1.71, 0.98, 18.47], [-3.41, -0.0, 19.88], [-3.41, 1.97, 21.28], [-1.74, 1.0, 24.19], [-3.4, 0.01, 25.59], [-3.38, 1.96, 27.08], [-3.41, 3.93, 7.02], [-5.12, 2.94, 8.43], [-5.12, 4.92, 9.84], [-3.41, 3.94, 12.75], [-5.12, 2.96, 14.15], [-5.12, 4.93, 15.56], [-3.41, 3.94, 18.47], [-5.12, 2.96, 19.88], [-5.12, 4.93, 21.28], [-3.41, 3.94, 24.19], [-5.1, 2.92, 25.55], [-5.11, 4.88, 27.1], [-6.83, 3.93, 7.02], [-1.71, 8.85, 8.43], [-6.83, -3.94, 9.84], [-6.82, 3.94, 12.75], [0.0, 0.0, 14.15], [-6.82, -3.94, 15.56], [-6.82, 3.94, 18.47], [0.0, 0.0, 19.88], [-6.82, -3.94, 21.28], [-6.78, 3.99, 24.18], [-8.48, 2.99, 25.47], [-6.83, -4.01, 27.04], [-6.83, -1.98, 7.02], [-1.71, 2.94, 8.43], [-1.71, 4.92, 9.84], [-6.82, -1.97, 12.75], [-1.71, 2.96, 14.15], [-1.71, 4.93, 15.56], [-6.82, -1.97, 18.47], [-1.71, 2.96, 19.88], [-1.71, 4.93, 21.28], [-6.81, -1.98, 24.23], [-1.7, 2.96, 25.57], [-1.77, 4.98, 27.03], [-1.71, 6.89, 7.02], [-3.42, 5.9, 8.43], [-1.71, -0.99, 9.84], [-1.71, 6.9, 12.75], [-3.41, 5.91, 14.15], [-1.71, -0.98, 15.56], [-1.71, 6.9, 18.47], [-3.41, 5.91, 19.88], [-1.71, -0.98, 21.28], [-1.69, 6.87, 24.17], [-3.42, 5.92, 25.53], [-1.6, -0.93, 26.96], [-5.51, 5.3, 40.91], [-7.79, 3.32, 40.98], [-4.32, 6.32, 39.18], [-5.22, 3.74, 39.19], [-5.31, -3.06, 39.18], [-7.79, 3.31, 37.71], [-6.65, -2.59, 37.12], [-5.51, 5.28, 36.69], [-2.1, 8.24, 35.12], [-6.37, -4.06, 35.11], [-6.38, 2.83, 35.11], [-5.46, 5.35, 33.58], [-7.8, 3.33, 33.1], [-6.69, -2.63, 32.49], [-6.72, 4.35, 31.07], [-4.34, -2.08, 31.09], [-4.14, 4.78, 31.09], [-3.15, -1.85, 28.99], [-7.22, 0.37, 40.91], [-2.67, 4.3, 40.98], [-6.03, 1.4, 39.18], [-6.92, -1.19, 39.19], [-1.9, 6.79, 39.18], [-2.67, 4.29, 37.71], [-3.24, 7.26, 37.12], [-7.22, 0.36, 36.69], [-3.81, 3.32, 35.12], [-2.96, 5.79, 35.11], [-1.26, 3.82, 35.11], [-7.26, 0.36, 33.59], [-2.69, 4.31, 33.1], [-3.18, 7.3, 32.15], [-1.59, 5.3, 31.09], [-7.44, 1.89, 31.11], [-5.87, -0.09, 31.07], [-5.2, 2.73, 29.19], [-2.1, 1.36, 40.91], [-4.37, -0.62, 40.98], [-0.91, 2.38, 39.18], [-1.8, -0.2, 39.19], [-3.6, 1.86, 39.18], [-4.37, -0.63, 37.71], [-4.95, 2.33, 37.12], [-2.1, 1.34, 36.69], [-5.51, -1.61, 35.12], [-4.66, 0.86, 35.11], [-2.97, -1.11, 35.11], [-2.1, 1.27, 33.58], [-4.39, -0.62, 33.09], [-4.96, 2.33, 32.53], [-3.37, 0.47, 31.09], [-2.49, 2.86, 31.08], [-0.73, 0.96, 31.09], [-7.29, -2.18, 29.13]], "relaxed_positions_A": [[-3.41, -1.98, 7.02], [-5.12, -2.97, 8.43], [-5.12, -0.99, 9.84], [-3.41, -1.97, 12.75], [-5.12, -2.96, 14.15], [-5.12, -0.98, 15.56], [-3.41, -1.97, 18.47], [-5.12, -2.96, 19.88], [-5.12, -0.98, 21.28], [-3.46, -1.95, 24.22], [-5.16, -2.93, 25.62], [-5.19, -0.95, 27.16], [-5.12, 0.98, 7.02], [-6.83, -0.01, 8.43], [-6.83, 1.97, 9.84], [-5.12, 0.98, 12.75], [-6.82, 0.0, 14.15], [-6.82, 1.97, 15.56], [-5.12, 0.98, 18.47], [-6.82, 0.0, 19.88], [-6.82, 1.97, 21.28], [-5.13, 0.98, 24.19], [-6.85, 0.01, 25.57], [-6.88, 1.98, 27.01], [-1.71, 0.98, 7.02], [-3.42, -0.01, 8.43], [-3.41, 1.97, 9.84], [-1.71, 0.98, 12.75], [-3.41, 0.0, 14.15], [-3.41, 1.97, 15.56], [-1.71, 0.98, 18.47], [-3.41, 0.0, 19.88], [-3.41, 1.97, 21.28], [-1.74, 1.01, 24.16], [-3.42, 0.03, 25.58], [-3.4, 1.98, 27.08], [-3.41, 3.93, 7.02], [-5.12, 2.94, 8.43], [-5.12, 4.92, 9.84], [-3.41, 3.94, 12.75], [-5.12, 2.96, 14.15], [-5.12, 4.93, 15.56], [-3.41, 3.94, 18.47], [-5.12, 2.96, 19.88], [-5.12, 4.93, 21.28], [-3.43, 3.94, 24.17], [-5.13, 2.94, 25.55], [-5.11, 4.91, 27.1], [-6.83, 3.93, 7.02], [-1.71, 8.85, 8.43], [-6.83, -3.94, 9.84], [-6.82, 3.94, 12.75], [0.0, 0.0, 14.15], [-6.82, -3.94, 15.56], [-6.82, 3.94, 18.47], [0.0, 0.0, 19.88], [-6.82, -3.94, 21.28], [-6.79, 3.98, 24.16], [-8.5, 3.0, 25.46], [-6.84, -4.0, 27.04], [-6.83, -1.98, 7.02], [-1.71, 2.94, 8.43], [-1.71, 4.92, 9.84], [-6.82, -1.97, 12.75], [-1.71, 2.96, 14.15], [-1.71, 4.93, 15.56], [-6.82, -1.97, 18.47], [-1.71, 2.96, 19.88], [-1.71, 4.93, 21.28], [-6.83, -1.97, 24.21], [-1.73, 2.97, 25.57], [-1.78, 5.0, 27.02], [-1.71, 6.89, 7.02], [-3.42, 5.9, 8.43], [-1.71, -0.99, 9.84], [-1.71, 6.9, 12.75], [-3.41, 5.91, 14.15], [-1.71, -0.98, 15.56], [-1.71, 6.9, 18.47], [-3.41, 5.91, 19.88], [-1.71, -0.98, 21.28], [-1.71, 6.89, 24.14], [-3.42, 5.94, 25.51], [-1.61, -0.92, 26.95], [-5.48, 5.26, 40.96], [-7.75, 3.27, 41.03], [-4.28, 6.28, 39.23], [-5.18, 3.69, 39.24], [-5.27, -3.11, 39.24], [-7.75, 3.27, 37.76], [-6.62, -2.64, 37.17], [-5.48, 5.24, 36.74], [-2.06, 8.2, 35.17], [-6.33, -4.11, 35.17], [-6.34, 2.79, 35.16], [-5.43, 5.32, 33.63], [-7.76, 3.31, 33.12], [-6.69, -2.64, 32.53], [-6.71, 4.34, 31.12], [-4.3, -2.1, 31.14], [-4.12, 4.77, 31.13], [-3.18, -1.79, 28.99], [-7.18, 0.33, 40.96], [-2.63, 4.26, 41.03], [-5.99, 1.35, 39.23], [-6.89, -1.23, 39.24], [-1.86, 6.74, 39.24], [-2.63, 4.25, 37.76], [-3.2, 7.21, 37.17], [-7.18, 0.31, 36.74], [-3.77, 3.27, 35.17], [-2.92, 5.74, 35.17], [-1.22, 3.77, 35.16], [-7.25, 0.35, 33.64], [-2.66, 4.26, 33.13], [-3.16, 7.28, 32.18], [-1.58, 5.26, 31.13], [-7.43, 1.88, 31.13], [-5.86, -0.13, 31.14], [-5.24, 2.78, 29.18], [-2.06, 1.32, 40.96], [-4.34, -0.67, 41.03], [-0.87, 2.34, 39.23], [-1.77, -0.25, 39.24], [-3.56, 1.82, 39.24], [-4.34, -0.67, 37.76], [-4.91, 2.29, 37.17], [-2.06, 1.3, 36.74], [-5.48, -1.65, 35.17], [-4.63, 0.82, 35.17], [-2.93, -1.15, 35.16], [-2.09, 1.24, 33.63], [-4.38, -0.64, 33.13], [-4.95, 2.3, 32.53], [-3.35, 0.43, 31.12], [-2.48, 2.84, 31.1], [-0.69, 0.94, 31.15], [-7.29, -2.15, 29.12]], "largest_force_eV_per_A": 0.065}, "notes_on_the_results": {"warnings": ["The Fermi level has reached r²SCAN's own conduction band, whose carriers hold it back, so the barriers are less sure. The edges are read just behind the relaxed atoms.", "The joined cell has rearranged, moving an atom of La in LaNi₂ by 1.7 Å, and another search could end elsewhere.", "Alone, the slab of LaNi₂ has rearranged, moving an atom of La by 3.5 Å. Its bare levels are that slab's, and the work is measured against it."]}, "run_times": ["structure search with the learned potential PET-MAD and D3 (138 atoms): 197 s on 16 vCPUs (AMD EPYC).", "r²SCAN+rVV10 potentials and edges of a bulk crystal in our DFT code (3 atoms): 9 s on 16 vCPUs (Intel Xeon).", "HSE06 band edges of a bulk crystal in our DFT code (3 atoms): 12 s on 16 vCPUs (Intel Xeon).", "r²SCAN+rVV10 relaxation of a slab in our DFT code, 3 runs (84 to 138 atoms): 25 to 569 s each on 16 vCPUs (AMD EPYC, Intel Xeon).", "r²SCAN+rVV10 single point of a slab in our DFT code, 3 runs (84 to 138 atoms): 56 to 768 s each on 16 vCPUs (AMD EPYC, Intel Xeon).", "r²SCAN+rVV10 relaxation of a slab in our DFT code, 2 runs (54 atoms): 542 to 1,470 s each on 16 vCPUs (Intel Xeon).", "r²SCAN+rVV10 single point of a slab in our DFT code, 2 runs (54 atoms): 526 to 690 s each on 16 vCPUs (Intel Xeon)."]}